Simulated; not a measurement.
{"material": "amorphous Si₂₀Te₆₇.₂Se₁₂.₈", "family": "chalcogenide glasses", "design": {"Ge": 0, "As": 0, "Sb": 0, "Si": 20, "Ga": 0, "chalcogens": {"Te": 84, "Se": 16}}, "nominal_atomic_percent": {"Si": 20, "Te": 67.2, "Se": 12.8}, "method": "One small cell of this glass, which a learned potential quenched from the melt. r²SCAN-D3 in the DFT code relaxed the atoms without spin, in a cell whose volume the potential had set, and HSE06 was run on the result. A gap lies between a cell's highest filled and lowest empty levels at Γ. The gap without tail states leaves about four orbitals per hundred atoms out of each band. The formation energy is from the elements' crystals, with no correction. The quench is many orders of magnitude faster than any real melt's, and the glass has no hydrogen or pores, so a deposited film may be denser or lighter. This composition may crystallise or unmix when it is really melted. In tests r²SCAN-D3 lowered the potential's resting cells by 20 to 75 meV/atom, so the potential's structures are approximate.", "check_against_measurements": "None of these values has been checked against measurements.", "atoms_in_the_cell": {"Se": 10, "Si": 16, "Te": 53}, "shows_crystalline_order": false, "formation_energy_ev_per_atom": -0.01, "r2scan_gap_ev": 0.9, "r2scan_gap_without_tail_states_ev": 1.265, "hse06_gap_ev": 1.305, "hse06_gap_without_tail_states_ev": 1.696, "relaxation": {"converged": true, "steps": 28, "energy_change_ev": -2.448, "largest_force_left_ev_per_angstrom": 0.034}, "structure_from_the_learned_potential": {"cubic_cell_side_angstrom": 14.207, "positions_angstrom": {"Se": [[6.594, 11.219, 13.413], [13.508, 9.604, 6.407], [1.576, 2.44, 3.693], [9.146, 2.178, 7.098], [14.174, 5.832, 4.194], [11.999, 1.828, 9.495], [1.87, 2.093, 10.113], [8.851, 2.423, 13.563], [8.596, 0.409, 10.387], [1.308, 12.584, 10.739]], "Si": [[6.413, 7.227, 4.678], [10.607, 3.9, 6.616], [9.725, 2.054, 9.323], [2.307, 6.698, 9.184], [5.024, 9.676, 14.077], [0.872, 1.815, 1.608], [9.526, 5.21, 4.989], [4.912, 11.966, 12.059], [14.002, 7.007, 2.234], [3.334, 7.88, 2.782], [4.267, 13.633, 8.751], [14.176, 8.644, 8.349], [13.791, 3.614, 3.817], [9.406, 4.156, 10.264], [12.044, 13.787, 9.952], [2.827, 0.061, 10.464]], "Te": [[8.816, 8.606, 11.115], [12.814, 7.82, 12.965], [3.024, 10.472, 12.787], [2.337, 9.199, 8.971], [5.572, 2.274, 1.929], [13.996, 9.435, 2.919], [11.829, 6.49, 1.061], [1.976, 8.778, 4.727], [10.148, 11.414, 2.943], [5.215, 9.025, 5.991], [2.647, 3.95, 6.543], [11.659, 10.409, 0.839], [4.685, 9.969, 2.335], [10.362, 11.551, 12.818], [5.06, 12.834, 4.887], [1.329, 12.738, 3.66], [5.565, 1.544, 8.331], [6.945, 7.334, 9.511], [4.755, 5.886, 3.334], [2.334, 2.864, 14.054], [14.106, 13.058, 8.618], [13.227, 13.249, 5.091], [4.613, 2.143, 5.82], [10.724, 5.529, 8.588], [2.329, 6.011, 11.594], [0.719, 13.545, 1.094], [13.795, 5.455, 11.88], [12.784, 2.906, 1.609], [5.655, 11.721, 9.656], [7.405, 12.682, 6.304], [10.387, 7.557, 4.801], [8.287, 7.576, 13.615], [6.607, 3.582, 13.917], [11.2, 10.271, 7.558], [4.263, 5.641, 8.008], [5.531, 7.27, 13.53], [12.192, 13.592, 12.484], [7.659, 9.993, 6.968], [8.235, 8.21, 3.198], [9.373, 4.17, 2.688], [1.948, 6.968, 0.875], [0.393, 1.983, 12.245], [7.78, 2.085, 3.568], [6.981, 4.765, 10.561], [7.293, 5.395, 6.175], [2.976, 12.736, 6.776], [0.149, 6.151, 8.029], [9.908, 12.719, 9.093], [4.357, 0.174, 12.479], [12.8, 2.78, 6.0], [11.362, 13.867, 3.151], [10.543, 4.086, 12.529], [12.404, 9.345, 9.987]]}}, "structure_relaxed_by_dft": {"cubic_cell_side_angstrom": 14.207, "positions_angstrom": {"Se": [[6.557, 11.01, 13.475], [12.704, 9.16, 6.554], [1.812, 3.098, 3.351], [9.341, 2.187, 7.056], [13.685, 5.935, 4.305], [12.173, 1.719, 9.333], [2.173, 2.022, 9.996], [8.645, 2.297, 13.066], [8.652, 0.475, 10.263], [1.217, 12.639, 10.898]], "Si": [[6.438, 7.05, 4.751], [10.797, 3.899, 6.571], [9.888, 2.08, 9.283], [2.281, 6.956, 9.178], [4.967, 9.46, 14.046], [1.071, 2.035, 1.456], [9.574, 5.071, 4.928], [4.907, 11.784, 12.077], [13.866, 7.221, 2.394], [3.183, 7.96, 2.933], [4.372, 13.476, 8.799], [13.918, 8.607, 8.417], [13.82, 3.746, 3.671], [9.49, 4.174, 10.201], [12.082, 13.673, 9.801], [2.897, 14.116, 10.521]], "Te": [[9.09, 8.042, 10.94], [12.398, 7.855, 12.921], [3.021, 10.198, 12.64], [2.029, 9.448, 8.878], [6.011, 1.798, 1.829], [13.971, 9.625, 3.106], [11.771, 6.698, 1.163], [1.808, 8.946, 4.836], [9.823, 11.915, 3.027], [5.818, 8.936, 6.393], [2.438, 4.118, 6.868], [11.102, 10.719, 0.89], [4.709, 9.873, 2.295], [10.103, 11.82, 12.802], [5.051, 13.056, 4.842], [1.324, 13.591, 4.192], [5.656, 1.386, 8.171], [6.975, 7.129, 9.488], [4.499, 5.944, 3.623], [2.444, 3.045, 13.8], [0.008, 12.902, 8.58], [13.154, 12.609, 5.296], [4.135, 2.158, 6.008], [10.76, 5.581, 8.537], [2.385, 6.228, 11.618], [1.279, 13.715, 1.455], [13.913, 5.693, 11.991], [12.89, 2.849, 1.499], [5.848, 11.644, 9.729], [7.34, 12.997, 6.295], [10.231, 7.479, 4.583], [8.316, 7.495, 13.613], [6.781, 3.667, 0.092], [10.676, 9.86, 8.084], [4.168, 6.153, 7.696], [5.64, 7.121, 13.353], [12.126, 13.633, 12.329], [8.16, 10.369, 5.739], [8.029, 7.873, 2.969], [9.653, 3.88, 2.695], [1.804, 6.88, 1.102], [0.54, 2.355, 11.901], [8.32, 1.672, 3.541], [6.997, 4.509, 10.39], [7.282, 4.98, 5.932], [3.194, 12.403, 6.833], [0.119, 6.129, 8.222], [9.871, 12.709, 8.9], [4.34, 14.179, 12.586], [12.976, 2.693, 5.851], [11.218, 14.097, 4.009], [10.453, 3.991, 12.562], [12.548, 9.658, 10.239]]}}, "run_times": ["a learned potential's quench at 0.5 K/ps in LAMMPS, 4 melts to a run, 4 runs (399 to 400 atoms): 5,920 to 6,060 s each on 4 vCPUs (AMD EPYC).", "a learned potential's quench of 6 small cells in LAMMPS (79 atoms): 179 s on 4 vCPUs (AMD EPYC).", "r²SCAN-D3 relaxation, 6 runs (79 to 82 atoms): 231 to 786 s each on 16 vCPUs (Intel Xeon).", "r²SCAN-D3 single point, 6 runs (79 to 82 atoms): 24 to 56 s each on 16 vCPUs (AMD EPYC, Intel Xeon).", "HSE06 single point, 6 runs (79 to 82 atoms): 275 to 549 s each on 16 vCPUs (Intel Xeon)."]}